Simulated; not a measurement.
{"film": "amorphous In–Ga oxide (In:Ga = 2:1)", "defect": "an oxygen vacancy", "series": "Oxygen vacancies in amorphous In–Ga oxide (In:Ga = 2:1), from site to site", "method": "Plane-wave PAW DFT in our DFT code, at the one k-point (¼, ¼, ¼) and at the film's own fixed lattice. r²SCAN found the structures, with the middle of a smooth cutoff at 330 eV in the searches and then at 540 eV. HSE06, DD-PBE0 and HISS are single points at those structures, at 510 eV. DD-PBE0 has 1/ε∞ = 0.259 of exact exchange, by the film's calculated ε∞, and HISS is a double range-separated hybrid. An even number of electrons was relaxed without spin, and then tested for a lower magnetic state in r²SCAN, but in the hybrids only at saddles with a narrow gap. \"HSE06, relaxed\" is no single point, but has each structure converged again in HSE06. At each charge DFT relaxed starting structures about the site, and for a full shell that stayed there a learned potential proposed more. The lowest form at the site was taken, which needn't be the lowest in the cell. Where hops were searched, it then settled, step by step, into any lower minimum that it reaches with its electrons kept, either over less than 0.2 eV or, if that minimum is no hop away, by a way no higher than its lowest hop. Values are for the settled form unless they say otherwise. A vacancy lies at that O site of the perfect film which is left over when all O are matched to those by the least movement, so it can move while trapped electrons stay on some of the same metals. An ionised one often settles at another site, and its main level then includes that move. Annealing, which wasn't done, would let an ionised one find lower sites and the glass close up further about it, and so raise its levels. A hop moves an O or H by over 1.5 Å to another site, or changes what an H is bonded to. It keeps any trapped electrons at every minimum and saddle on its way, and in r²SCAN has a barrier back of at least 0.15 eV. Its barrier is r²SCAN's highest saddle over the start, with no zero-point energy or correction for images. Where it has several, those within 0.1 eV of that one were tested too, and some lower ones, as where its prefactor is large. Its rate adds the waiting time over any of them that lengthens the wait by a quarter or more in some method. An untested one may still be the slowest. A rate is along that one way, and counts no time in any minimum but the start. A hop's end may fall further. A single hop may be undone, so these aren't the activation energies of diffusion. Climbing-image nudged elastic bands (NEBs) ran towards the likeliest neighbouring minima. A saddle was sought at each hump, and any that converged was relaxed down both sides, until saddles, or NEBs with no hump, joined the two ends, or a few rounds had run. The lowest hops found are given, with each sort of end in turn. Rates are from harmonic transition-state theory with quantum modes and no thermal expansion, times Skodje and Truhlar's tunnelling factor for a parabolic barrier. A prefactor is one saddle's rate divided by exp(−barrier/kT), so it includes the zero-point energy, which the barrier leaves out. Every method's rate has r²SCAN's prefactor, in which any other mode within 15 cm⁻¹ of zero counts as 15. The modes are the whole cell's, at the lower cutoff. Structures and charges are r²SCAN's. In, Ga and Zn count as bonded to O within 2.65, 2.35 and 2.5 Å, and to H within 2.45, 2.2 and 2.25. A bond to O is broken or made if it passes that by 0.15 Å on both sides. Coordinates are in Å from the O, the vacant site, the H or the middle of two H.", "film's_making": "The film is modelled by 8 cubic, periodic and stoichiometric cells of 180 atoms, with no surface and no hydrogen of their own. A learned potential cooled each from a melt, at 10 K/ps from 1,900 to 700 K, at no pressure. r²SCAN relaxed the cells to zero pressure, though a cube keeps a shear stress of about 1 GPa, and aged them: it put a vacancy (neutral, and +2) or a proton at each O, or a hydride beside each metal atom, relaxed, undid that and relaxed again, and kept any form that was over 0.04 eV lower with no O–O or metal–metal bond. A wider search can still find lower ones. A sputtered or ALD film isn't made so, and its structure may differ.", "known_errors": "At 34 sites r²SCAN's search was repeated with twice the effort and another seed. Of their 50 lowest barriers, 37 stayed within 0.05 eV. The rest moved by a median of 24%, and three several-fold, mostly as the defect began in another form. At the full cutoff and with opposite finite differences, 12 hops' r²SCAN prefactors moved by 0.08 of a decade (root mean square; 20%), but the harmonic approximation itself wasn't tested. Converged again in cells eight times as large, in r²SCAN at the lower cutoff, 61 barriers moved by 0.10 eV (root mean square; 12% of their mean), and most where the defect rearranges the film widely. Nine more had saddles whose filled level lay over r²SCAN's conduction edge or within 0.3 eV of it, and at least four of those ionised. Even with their electrons kept at the defect, the nine fell by 25% on average (17% in HSE06 at those structures), and two by over 75%. At the same structures, 31 r²SCAN barriers differed in VASP by 0.05 eV (root mean square; 6%). Against the RPA at the same structures, 36 barriers of defects with H were on average 12% lower in r²SCAN, and 7 to 8% in HSE06 and DD-PBE0, while HISS's scattered by 12%. For 24 of bare vacancies, the root mean square difference was 5% in HSE06 and DD-PBE0, 10% in r²SCAN and 14% in HISS. ", "lab_check": "We found no measured barrier or rate that is known to be this defect's, so these values are unchecked. Models of films' anneals and transistors' drift that were built on like calculations have missed their tests against measurements.", "cell": {"atoms": "In48 Ga24 O108", "side_Å": 13.25, "film's_density_g/cm³": 6.44}, "site": "cell 1, site 125 (InGa2), an O that was chosen at random, apart from its cell's others, but its defect then led to a lower form of the cell, in which it needn't be a typical one", "charges": [{"charge": "+2", "start": {"vacant_O_site_in_the_perfect_film": {"its_metals_(and_how_many_O_each_has)": "Ga at 1.86 Å (4 O), Ga at 1.96 Å (5 O), In at 2.27 Å (6 O)", "Bader_charge_e": -1.32, "electron's_potential_energy_over_the_mean_at_O_eV": 0.02}}, "search": "12 relaxations at neighbouring places, 37 NEBs and 35 saddles", "hops": [{"hop": "the vacancy moves", "saddles_on_the_way": 2, "at_the_highest": "a rearrangement on the way", "film's_change": {"furthest_move": "O by 2.07 Å", "move_over_0.5_Å": "5 O, 2 Ga and 3 In", "bonds_broken": "5 In–O and 3 Ga–O", "bonds_made": "4 In–O and 3 Ga–O"}, "saddle": {"its_unstable_mode_moves_most": "O", "moving_O's_metals": "Ga at 2.04 Å (5 O), Ga at 2.05 Å (5 O), In at 2.20 Å (6 O)", "atoms_within_3.5_Å_of_the_moving_O_xyz": "O 0.00 0.00 0.00; Ga -1.06 -1.70 -0.38; Ga 1.73 0.39 -1.03; In -1.16 1.23 -1.40; Ga 0.02 0.82 2.54; O -1.64 -0.80 -1.97; O -0.01 -2.64 0.81; Ga 1.51 -1.88 1.42; O 0.73 0.69 -2.67; O 1.45 -0.38 2.49; O 2.63 -1.27 -0.01; O 1.99 2.15 -0.46; O -1.23 2.85 -0.06", "imaginary_wavenumber_cm⁻¹": 75}, "end": {"metals_about_the_emptied_site": "In2Ga"}, "end_over_the_start_eV": {"r²SCAN": -0.65, "HSE06": -0.68, "DD-PBE0": -0.68, "HISS": -0.74}, "barrier_eV": {"r²SCAN": 0.25, "HSE06": 0.4, "DD-PBE0": 0.42, "HISS": 0.66}, "barrier's_range_across_methods": {"eV": 0.41, "percent_of_their_mean": 94}, "zero-point_change_eV": -0.07, "other_saddles_that_slow_it": [{"over_r²SCAN's_highest_eV": {"r²SCAN": 0.0, "HSE06": -0.12, "DD-PBE0": -0.14, "HISS": -0.33}, "imaginary_wavenumber_cm⁻¹": 85, "zero-point_change_eV": -0.02, "prefactor_THz": {"100 °C": 7.2, "250 °C": 6.9, "400 °C": 6.8}}], "rates": {"100 °C": {"prefactor_THz": 48.0, "log10_of_the_rate_per_second": {"r²SCAN": 9.5, "HSE06": 8.2, "DD-PBE0": 8.0, "HISS": 4.8}, "range_in_decades": 4.7}, "250 °C": {"prefactor_THz": 36.0, "log10_of_the_rate_per_second": {"r²SCAN": 10.4, "HSE06": 9.6, "DD-PBE0": 9.4, "HISS": 7.2}, "range_in_decades": 3.2}, "400 °C": {"prefactor_THz": 32.0, "log10_of_the_rate_per_second": {"r²SCAN": 10.9, "HSE06": 10.3, "DD-PBE0": 10.2, "HISS": 8.6}, "range_in_decades": 2.3}}, "notes": ["Its rates count the other saddle given too, while the barrier and the prefactor beside them are those of r²SCAN's highest alone. A height over it is from single points at both saddles, as the search left them, with spin tested only at a narrow gap."]}, {"hop": "the vacancy moves", "saddles_on_the_way": 3, "at_the_highest": "a rearrangement on the way", "film's_change": {"furthest_move": "O by 1.70 Å", "move_over_0.5_Å": "19 O, 6 In and 5 Ga", "bonds_broken": "13 In–O and 5 Ga–O", "bonds_made": "9 In–O and 4 Ga–O"}, "saddle": {"its_unstable_mode_moves_most": "Ga", "moving_O's_metals": "Ga at 1.84 Å (4 O), In at 2.01 Å (4 O)", "atoms_within_3.5_Å_of_the_moving_O_xyz": "O 0.00 0.00 0.00; Ga -0.32 -1.32 -1.23; In -1.25 1.57 -0.08; Ga 2.15 0.30 -1.06; O 1.63 -1.41 -1.56; O 1.31 1.59 -2.04; O 3.00 -0.24 0.42; O -0.84 -0.76 -2.91; O 0.56 -2.73 1.48; In -0.14 -1.40 2.86; O -2.67 -1.71 -0.81; O -1.91 1.75 -2.11; O -0.53 -3.11 -1.30; In 2.27 -2.64 0.23", "imaginary_wavenumber_cm⁻¹": 110}, "end": {"metals_about_the_emptied_site": "InGa2"}, "end_over_the_start_eV": {"r²SCAN": -0.62, "HSE06": -0.78, "DD-PBE0": -0.79, "HISS": -1.01}, "barrier_eV": {"r²SCAN": 0.46, "HSE06": 0.43, "DD-PBE0": 0.42, "HISS": 0.36}, "barrier's_range_across_methods": {"eV": 0.09, "percent_of_their_mean": 22}, "zero-point_change_eV": 0.0, "other_saddles_that_slow_it": [{"over_r²SCAN's_highest_eV": {"r²SCAN": -0.04, "HSE06": -0.09, "DD-PBE0": -0.09, "HISS": -0.12}, "imaginary_wavenumber_cm⁻¹": 62, "zero-point_change_eV": 0.0, "prefactor_THz": {"100 °C": 25.0, "250 °C": 28.0, "400 °C": 30.0}}], "rates": {"100 °C": {"prefactor_THz": 120.0, "log10_of_the_rate_per_second": {"r²SCAN": 7.5, "HSE06": 8.2, "DD-PBE0": 8.3, "HISS": 9.1}, "range_in_decades": 1.6}, "250 °C": {"prefactor_THz": 130.0, "log10_of_the_rate_per_second": {"r²SCAN": 9.3, "HSE06": 9.8, "DD-PBE0": 9.8, "HISS": 10.5}, "range_in_decades": 1.2}, "400 °C": {"prefactor_THz": 140.0, "log10_of_the_rate_per_second": {"r²SCAN": 10.2, "HSE06": 10.6, "DD-PBE0": 10.7, "HISS": 11.2}, "range_in_decades": 1.0}}, "notes": ["Its rates count the other saddle given too, while the barrier and the prefactor beside them are those of r²SCAN's highest alone. A height over it is from single points at both saddles, as the search left them, with spin tested only at a narrow gap."]}, {"hop": "the vacancy moves", "saddles_on_the_way": 5, "at_the_highest": "a rearrangement on the way", "film's_change": {"furthest_move": "O by 2.04 Å", "move_over_0.5_Å": "16 O, 6 In and 3 Ga", "bonds_broken": "16 In–O and 3 Ga–O", "bonds_made": "11 In–O and 4 Ga–O"}, "saddle": {"its_unstable_mode_moves_most": "In", "moving_O's_metals": "In at 1.98 Å (5 O), In at 2.05 Å (6 O), In at 2.56 Å (6 O)", "atoms_within_3.5_Å_of_the_moving_O_xyz": "O 0.00 0.00 0.00; In -1.13 1.18 1.11; In 0.40 0.13 -2.01; In 2.12 -1.42 0.23; O 0.75 -2.11 -1.39; O 0.66 -2.34 1.43; In -0.75 -2.80 -0.11; O 2.66 0.19 -1.24; O 2.56 0.37 1.50; O -1.61 -0.54 -2.54; O -0.62 3.01 -0.40; O -1.75 -0.78 2.44; O -2.63 -1.86 -0.08; O 0.29 2.34 2.28; Ga -0.19 -1.61 2.86; Ga 2.99 1.53 0.09", "imaginary_wavenumber_cm⁻¹": 36}, "end": {"metals_about_the_emptied_site": "InGa2"}, "end_over_the_start_eV": {"r²SCAN": 0.4, "HSE06": 0.22, "DD-PBE0": 0.21, "HISS": 0.11}, "barrier_eV": {"r²SCAN": 0.75, "HSE06": 0.7, "DD-PBE0": 0.71, "HISS": 0.74}, "barrier's_range_across_methods": {"eV": 0.04, "percent_of_their_mean": 6}, "zero-point_change_eV": 0.0, "other_saddles_that_slow_it": [{"over_r²SCAN's_highest_eV": {"r²SCAN": -0.02, "HSE06": 0.01, "DD-PBE0": 0.01, "HISS": 0.02}, "imaginary_wavenumber_cm⁻¹": 26, "zero-point_change_eV": -0.01, "prefactor_THz": {"100 °C": 53.0, "250 °C": 54.0, "400 °C": 55.0}}], "rates": {"100 °C": {"prefactor_THz": 29.0, "log10_of_the_rate_per_second": {"r²SCAN": 3.3, "HSE06": 3.7, "DD-PBE0": 3.7, "HISS": 3.2}, "range_in_decades": 0.6}, "250 °C": {"prefactor_THz": 31.0, "log10_of_the_rate_per_second": {"r²SCAN": 6.2, "HSE06": 6.5, "DD-PBE0": 6.5, "HISS": 6.1}, "range_in_decades": 0.4}, "400 °C": {"prefactor_THz": 32.0, "log10_of_the_rate_per_second": {"r²SCAN": 7.8, "HSE06": 8.0, "DD-PBE0": 8.0, "HISS": 7.7}, "range_in_decades": 0.3}}, "notes": ["At the saddle, a run in relaxed HSE06 failed.", "Its rates count the other saddle given too, while the barrier and the prefactor beside them are those of r²SCAN's highest alone. A height over it is from single points at both saddles, as the search left them, with spin tested only at a narrow gap."]}], "notes": ["At the start, relaxing in HSE06 led to another structure, with a move of 0.7 Å, so that has no value."]}, {"charge": "0", "start": {"vacant_O_site_in_the_perfect_film": {"its_metals_(and_how_many_O_each_has)": "Ga at 1.86 Å (4 O), Ga at 1.96 Å (5 O), In at 2.27 Å (6 O)", "Bader_charge_e": -1.32, "electron's_potential_energy_over_the_mean_at_O_eV": 0.02}, "trapped_electrons": {"of_the_highest_filled_level": "Ga with 3 O has 25% (and gains 0.69 e), In with 4 O has 16% (and gains 0.49 e)", "closest_of_those_metals": "Ga–In at 3.05 Å, against 3.76 in the perfect film"}}, "search": "13 relaxations at neighbouring places, 13 NEBs and 14 saddles", "ionising": "It can give electrons to the conduction band. In r²SCAN the lowest such way found has its top 0.12 eV over the start. That is only an upper bound, and has no rate, since the band lies well over its true edge at this k-point.", "hops": "None with a converged saddle and its electrons trapped all the way was found within about 3.5 eV, which doesn't show that there is none."}], "note_on_the_runs": "A run of rough relaxations has up to four, with the time of all and the steps of the longest.", "run_times": ["rough r²SCAN relaxations of a search, in our DFT code, 7 runs (179 atoms): 41 to 482 s each on 8 vCPUs (AMD EPYC).", "rough r²SCAN bands, with their saddles and descents, in our DFT code, 50 runs (179 atoms): 103 to 2,982 s each on 8 vCPUs (AMD EPYC, AMD EPYC 9755, Intel Xeon).", "r²SCAN saddle search and single point, in our DFT code, 4 runs (179 atoms): 215 to 540 s each on 8 vCPUs (AMD EPYC).", "single points in HSE06, DD-PBE0, HISS, with the search for lower states, in our DFT code, 6 runs (179 atoms): 39 to 62 s each on one H100.", "HSE06 saddle search and single point, in our DFT code, 2 runs (179 atoms): 32 to 33 s each on one H100.", "r²SCAN relaxation and single point, in our DFT code, 3 runs (179 atoms): 245 to 400 s each on 8 vCPUs (AMD EPYC, Intel Xeon).", "HSE06 relaxation and single point, in our DFT code, 3 runs (179 atoms): 24 to 25 s each on one H100.", "the whole cell's rough r²SCAN force constants, by finite differences, in our DFT code, 7 runs (179 atoms): 215 to 269 s each on one H100.", "single points in r²SCAN, HSE06, DD-PBE0, HISS, with the search for lower states, in our DFT code, 6 runs (179 atoms): 46 to 75 s each on one H100."]}